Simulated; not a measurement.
{"property": "how strain changes a point defect's energies", "host": "bixbyite In2O3", "formula": "In2O3", "defect": "Ga on a site of In paired with a vacancy of In", "symbol": "Ga_In–v_In", "method": "Plane-wave PAW DFT, in a supercell of 160 sites with one k-point away from Γ, Gaussian smearing of 0.01 eV and no symmetry, at 0 K and without vibrations, dispersion or spin–orbit coupling. Each charge starts from its own lowest site, structure and spin, which a search of many sites, rebonded shapes and random moves had found in r²SCAN and HSE06, without strain and with an older build. HSE06 relaxed the atoms to 0.005 eV/Å without strain, and to 0.01 at each strain of the series. DD-r²SCAN and r²SCAN each moved the atoms again, without strain. Each method has its own lattice and elastic constants, and its cutoff's middle is 510 eV in HSE06, 570 eV in DD-r²SCAN and 570 eV in r²SCAN. DD-r²SCAN is a dielectric-dependent global hybrid on r²SCAN, whose 23.2% of exact exchange is the inverse of r²SCAN's optical permittivity. Each relaxed cell was searched for lower electronic states, with an open shell's net spin held. A strained one starts from the unstrained structure and magnetic order, so another form may come lower under strain. Dipoles come from the stress less the perfect supercell's, averaged over the defect's own symmetry. Charged formation energies have Kumagai and Oba's correction, with r²SCAN's static permittivity and its slope in the strain. Their dipoles take the band edge's own slope, in place of the program's estimated offset.", "known_error": "Against measurements, and as a share of their mean size, HSE06 missed the volumes of 12 dopants in Si, Ge, GaAs and diamond by 20% on average, the pressure shifts of 16 levels in Si, Ge, GaAs and InP by 19%, and the traceless dipoles of 6 defects in Si and diamond by 26%, with every clear sign right. Most of those levels' shifts are largely the band's own. No other host was checked, and so no oxide or nitride.", "definitions": "Strain and stress are positive in tension. The conventional cell's a lies along x and its b in the plane of x and y, and tensors are listed as xx, yy, zz, yz, xz and xy. The elastic dipole is minus the formation energy's slope in the strain, with the atoms' chemical potentials fixed. The relaxation volume is that energy's slope in the pressure, where 1 Å³ is 6.24 meV/GPa. It's the crystal's change of volume at a fixed number of sites. An atom's listed neighbours are only its nearest, and may leave out bonds that are over about a tenth longer. So these volumes and the series leave out the new site that a vacancy's atom may take elsewhere, which its formation volume and enthalpy would include. A charged defect's values depend on where its electrons go, and have the Fermi level tied to the valence band's top unless they name the conduction band. Where a strain splits either edge, dipoles and slopes take its mean, while the series takes the highest valence state and the lowest conduction one. Under biaxial strain the crystal is a film on the named plane with a free face, and under uniaxial stress a bar along the named direction with free sides, both by linear elasticity. Slopes are for the printed orientation under each equivalent plane or direction. The series takes at each sign the one that lowers the energy most, as if the defect could turn. Each charge is oriented and turned by itself, so the difference of two charges' printed slopes needn't be a level's. The values hold only for the printed form and its copies under the host's symmetry. Any form on an unlike site or along an unlike bond wasn't strained, though it can lie close in energy and have slopes of the other sign.", "notes": ["By the search it can also take the charge +1 and +2, at which it wasn't strained.", "All the methods share a supercell and k-point that needn't have the host's symmetry. Where an unpaired electron has nearly equal orbitals to choose from, that can pick one or turn the dipole.", "In HSE06 the correction for the charge's images gives +3 Å³ of the relaxation volume of the charge -3, which is less sure for that."], "host_crystal": {"space_group": "Ia-3", "a_b_c_Å": {"HSE06": [10.139, 10.139, 10.139], "DD-r²SCAN": [10.079, 10.079, 10.079], "r²SCAN": [10.157, 10.157, 10.157]}, "volume_per_atom_Å3": {"HSE06": 13.03, "DD-r²SCAN": 12.8, "r²SCAN": 13.1}, "bulk_modulus_GPa": {"HSE06": 171, "DD-r²SCAN": 186, "r²SCAN": 169}, "elastic_constants_in_HSE06_GPa": {"C11": 260, "C12": 127, "C44": 67}, "band_gap_eV": {"HSE06": 2.64, "DD-r²SCAN": 3.67, "r²SCAN": 1.67}, "gap_under_pressure_meV_per_GPa": {"HSE06": 37.1, "DD-r²SCAN": 35.6, "r²SCAN": 33.7}, "dipole_to_add_per_unit_charge_for_the_conduction_band_in_HSE06_eV": [6.3, 6.3, 6.3, 0.0, 0.0, 0.0]}, "states": [{"charge": 0, "net_spin_μB": 1, "structure_in_HSE06": {"point_group_within_0.04_Å": "1", "in_words": "One Ga has 5 O at 1.88 to 2.12 Å, and lies 0.20 Å from a site of In, which in the perfect crystal has 6 neighbours at a mean 2.19 Å. A site of In, which in the perfect crystal has 6 neighbours at a mean 2.19 Å, is empty, with 2 O at 1.85 to 1.91 Å and 4 O at 2.38 to 2.44 Å from its middle. The host's other largest moves are O by 0.91 Å, O by 0.81 Å, O by 0.36 Å and O by 0.30 Å. The largest moments, in μB, are 0.48 on O and 0.45 on O.", "nearest_atoms_Å": ["Ga 1.15 -0.11 1.32", "O -0.76 -1.65 -0.88", "O 0.49 1.14 0.08", "O 2.58 0.81 2.18", "O -1.63 -1.67 -1.84", "O 2.33 -1.30 0.26", "O 0.33 -1.66 2.30", "O -0.10 0.94 2.67", "O -2.71 1.33 -2.64", "O 0.30 1.00 -3.05", "O -2.62 1.00 0.42"]}, "Bader_charges_and_volumes_in_HSE06": "Ga +1.97 e and 8.5 Å³; the perfect host's In +1.97 e and 12.1 Å³; the perfect host's O -1.32 e and 13.6 Å³", "elastic_dipole_eV": {"HSE06": [-5.3, -5.5, -6.6, 0.2, -3.6, 0.1], "DD-r²SCAN": [-6.3, -6.5, -7.7, 0.3, -3.9, 0.1], "r²SCAN": [-6.6, -6.8, -7.7, 0.3, -3.6, 0.1]}, "relaxation_volume_Å3": {"HSE06": -5.4, "DD-r²SCAN": -5.9, "r²SCAN": -6.7}, "slopes_of_the_formation_energy": {"meV_per_%_of_biaxial_strain": {"(0 0 1)": {"HSE06": 44, "DD-r²SCAN": 51, "r²SCAN": 57}, "(0 1 0)": {"HSE06": 66, "DD-r²SCAN": 75, "r²SCAN": 75}, "(1 0 0)": {"HSE06": 69, "DD-r²SCAN": 77, "r²SCAN": 79}}, "meV_per_%_of_strain_under_uniaxial_stress": {"[1 1 0]": {"HSE06": 14, "DD-r²SCAN": 16, "r²SCAN": 18}, "[1 -1 0]": {"HSE06": 16, "DD-r²SCAN": 19, "r²SCAN": 21}, "[1 0 -1]": {"HSE06": -25, "DD-r²SCAN": -26, "r²SCAN": -22}, "[1 0 1]": {"HSE06": 69, "DD-r²SCAN": 77, "r²SCAN": 73}, "[0 1 -1]": {"HSE06": 26, "DD-r²SCAN": 30, "r²SCAN": 30}, "[0 1 1]": {"HSE06": 21, "DD-r²SCAN": 23, "r²SCAN": 24}}}}, {"charge": -1, "net_spin_μB": 0, "structure_in_HSE06": {"point_group_within_0.1_Å": "1", "in_words": "One Ga has 5 O at 1.88 to 2.12 Å, and lies 0.20 Å from a site of In, which in the perfect crystal has 6 neighbours at a mean 2.19 Å. A site of In, which in the perfect crystal has 6 neighbours at a mean 2.19 Å, is empty, with 2 O at 1.94 to 2.02 Å and 4 O at 2.43 to 2.48 Å from its middle. The host's other largest moves are O by 0.88 Å, O by 0.74 Å, O by 0.36 Å and O by 0.33 Å.", "nearest_atoms_Å": ["Ga 1.15 -0.10 1.31", "O 0.52 1.19 0.10", "O 2.58 0.81 2.19", "O -0.72 -1.72 -0.82", "O 2.33 -1.29 0.26", "O 0.33 -1.65 2.28", "O -1.69 -1.76 -1.92", "O -0.10 0.94 2.67", "O -2.71 1.40 -2.65", "O 0.32 1.03 -3.06", "O -2.63 1.04 0.44"]}, "Bader_charges_and_volumes_in_HSE06": "Ga +1.97 e and 8.5 Å³", "elastic_dipole_eV": {"HSE06": [-10.0, -3.7, -10.8, 0.9, -3.8, 0.8], "DD-r²SCAN": [-11.2, -4.6, -12.0, 1.1, -4.2, 0.9], "r²SCAN": [-11.1, -5.0, -11.8, 1.1, -3.8, 0.9]}, "relaxation_volume_Å3": {"HSE06": -7.7, "DD-r²SCAN": -8.0, "r²SCAN": -8.8}, "relaxation_volume_with_the_Fermi_level_at_the_conduction_band_Å3": {"HSE06": -13.6, "DD-r²SCAN": -13.7, "r²SCAN": -14.2}, "slopes_of_the_formation_energy": {"meV_per_%_of_biaxial_strain": {"(0 0 1)": {"HSE06": 32, "DD-r²SCAN": 38, "r²SCAN": 43}, "(0 1 0)": {"HSE06": 172, "DD-r²SCAN": 185, "r²SCAN": 179}, "(1 0 0)": {"HSE06": 47, "DD-r²SCAN": 53, "r²SCAN": 57}}, "meV_per_%_of_strain_under_uniaxial_stress": {"[1 1 0]": {"HSE06": 1, "DD-r²SCAN": 1, "r²SCAN": 3}, "[1 -1 0]": {"HSE06": 21, "DD-r²SCAN": 25, "r²SCAN": 27}, "[1 0 -1]": {"HSE06": 8, "DD-r²SCAN": 8, "r²SCAN": 10}, "[1 0 1]": {"HSE06": 108, "DD-r²SCAN": 119, "r²SCAN": 112}, "[0 1 -1]": {"HSE06": 27, "DD-r²SCAN": 32, "r²SCAN": 34}, "[0 1 1]": {"HSE06": 4, "DD-r²SCAN": 4, "r²SCAN": 5}}}}, {"charge": -3, "net_spin_μB": 0, "structure_in_HSE06": {"point_group_within_0.1_Å": "1", "in_words": "One Ga has 6 O at 1.87 to 2.21 Å, and lies on a site of In, which in the perfect crystal has 6 neighbours at a mean 2.19 Å. A site of In, which in the perfect crystal has 6 neighbours at a mean 2.18 Å, is empty, with 6 O at 2.42 to 2.59 Å from its middle. The host's other largest moves are O by 0.42 Å, O by 0.32 Å, O by 0.30 Å and O by 0.30 Å.", "nearest_atoms_Å": ["Ga -0.02 1.43 -1.28", "O -1.09 0.16 -0.43", "O 0.94 0.01 -2.32", "O -1.27 2.17 -2.76", "O 1.28 2.14 0.18", "O 1.36 2.65 -2.42", "O -1.34 2.75 -0.10", "O -1.45 -2.99 0.13", "O -1.58 -0.26 2.74", "O 1.49 0.17 2.46", "O 1.62 -2.60 -0.19", "O 1.19 -2.92 2.90"]}, "Bader_charges_and_volumes_in_HSE06": "Ga +1.99 e and 8.0 Å³", "elastic_dipole_eV": {"HSE06": [1.0, 2.3, 2.1, -2.8, -1.0, 1.4], "DD-r²SCAN": [0.4, 1.7, 1.5, -3.2, -1.4, 1.7], "r²SCAN": [-0.6, 0.7, 0.4, -3.0, -1.1, 1.6]}, "relaxation_volume_Å3": {"HSE06": 1.7, "DD-r²SCAN": 1.0, "r²SCAN": 0.2}, "relaxation_volume_with_the_Fermi_level_at_the_conduction_band_Å3": {"HSE06": -16.1, "DD-r²SCAN": -16.1, "r²SCAN": -16.1}, "slopes_of_the_formation_energy": {"meV_per_%_of_biaxial_strain": {"(0 0 1)": {"HSE06": -13, "DD-r²SCAN": -5, "r²SCAN": 4}, "(0 1 0)": {"HSE06": -8, "DD-r²SCAN": -2, "r²SCAN": 8}, "(1 0 0)": {"HSE06": -35, "DD-r²SCAN": -29, "r²SCAN": -17}}, "meV_per_%_of_strain_under_uniaxial_stress": {"[1 1 0]": {"HSE06": -23, "DD-r²SCAN": -24, "r²SCAN": -20}, "[1 -1 0]": {"HSE06": 15, "DD-r²SCAN": 21, "r²SCAN": 23}, "[1 0 -1]": {"HSE06": -17, "DD-r²SCAN": -19, "r²SCAN": -12}, "[1 0 1]": {"HSE06": 11, "DD-r²SCAN": 18, "r²SCAN": 18}, "[0 1 -1]": {"HSE06": -48, "DD-r²SCAN": -52, "r²SCAN": -45}, "[0 1 1]": {"HSE06": 25, "DD-r²SCAN": 32, "r²SCAN": 33}}}}], "levels": [{"transition": "(0/-1)", "above_the_valence_band_eV": {"HSE06": 2.18, "DD-r²SCAN": 2.6, "r²SCAN": 1.39}, "growth_of_its_distance_from_the_valence_band_meV_per_GPa": {"HSE06": -14, "DD-r²SCAN": -13, "r²SCAN": -13}, "growth_of_its_distance_from_the_conduction_band_meV_per_GPa": {"HSE06": 51, "DD-r²SCAN": 49, "r²SCAN": 47}}, {"transition": "(-1/-3)", "notes": ["These charges' lowest forms are different centres, on unlike sites, along unlike axes or with their parts exchanged. So this level and its shifts hold only if the defect can move from one to the other."], "above_the_valence_band_eV": {"HSE06": 2.25, "DD-r²SCAN": 2.69, "r²SCAN": 1.46}, "growth_of_its_distance_from_the_valence_band_meV_per_GPa": {"HSE06": 29, "DD-r²SCAN": 28, "r²SCAN": 28}, "growth_of_its_distance_from_the_conduction_band_meV_per_GPa": {"HSE06": 8, "DD-r²SCAN": 7, "r²SCAN": 6}}], "agreement_of_the_methods": "Each of the defect's volumes and slopes has 3 methods. Of the 34 that aren't close to zero, they differ on the sign of 2 (the biaxial slope for the charge -3 on (0 0 1) and the biaxial slope for the charge -3 on (0 1 0)), and their range is a median 18% of the largest size. They agree on the order of the charges' volumes.", "series_in_HSE06": {"hydrostatic_pressure": {"volume_change_%": [-1.5, 0.0, 1.5], "pressure_GPa": [2.66, 0.0, -2.47], "band_gap_eV": [2.734, 2.637, 2.543], "charge_0": {"change_in_formation_energy_meV": [-99, 0, 76], "mean_distance_from_Ga_to_its_4_nearest_O_Å": [1.933, 1.943, 1.954], "mean_distance_from_an_empty_site_of_In_to_its_neighbours_Å": [2.206, 2.235, 2.264]}, "charge_-1": {"change_in_formation_energy_meV": [-137, 0, 112], "mean_distance_from_Ga_to_its_4_nearest_O_Å": [1.934, 1.943, 1.953], "mean_distance_from_an_empty_site_of_In_to_its_neighbours_Å": [2.268, 2.297, 2.325]}, "charge_-3": {"change_in_formation_energy_meV": [17, 0, -39], "mean_distance_from_Ga_to_its_4_nearest_O_Å": [1.996, 2.01, 2.025], "mean_distance_from_an_empty_site_of_In_to_its_neighbours_Å": [2.452, 2.483, 2.514]}, "(0/-1)_above_the_valence_band_eV": [2.147, 2.184, 2.22], "(-1/-3)_between_different_centres_above_the_valence_band_eV": [2.328, 2.251, 2.175], "notes": ["At +1.5%, the two levels of the charge -1 are in reverse order, so these forms give it no stable range there, though another of its centres might."]}, "biaxial_strain_on_(0 0 1)_unless_another_is_named": {"strain_%": [-2.0, -1.0, 0.0, 1.0, 2.0], "stress_GPa": [-5.54, -2.7, 0.0, 2.56, 4.99], "volume_change_per_unit_strain": 1.02, "band_gap_eV": [2.72, 2.685, 2.637, 2.558, 2.467], "rise_of_the_valence_top_beyond_its_mean_slope_meV": [38, 15, 0, 13, 33], "charge_0": {"plane": ["(1 0 0)", "(1 0 0)", null, "(0 0 1)", "(0 0 1)"], "change_in_formation_energy_meV": [-217, -88, 0, 25, 15], "mean_distance_from_Ga_to_its_4_nearest_O_Å": [1.93, 1.937, 1.943, 1.954, 1.966], "mean_distance_from_an_empty_site_of_In_to_its_neighbours_Å": [2.185, 2.21, 2.235, 2.263, 2.291]}, "charge_-1": {"plane": ["(0 1 0)", "(0 1 0)", null, "(0 0 1)", "(0 0 1)"], "change_in_formation_energy_meV": [-431, -201, 0, 4, -29], "mean_distance_from_Ga_to_its_4_nearest_O_Å": [1.936, 1.94, 1.943, 1.954, 1.966], "mean_distance_from_an_empty_site_of_In_to_its_neighbours_Å": [2.281, 2.289, 2.297, 2.323, 2.349]}, "charge_-3": {"plane": ["(0 1 0)", "(0 1 0)", null, "(1 0 0)", "(1 0 0)"], "change_in_formation_energy_meV": [-167, -54, 0, -91, -234], "mean_distance_from_Ga_to_its_4_nearest_O_Å": [1.998, 2.004, 2.01, 2.02, 2.033], "mean_distance_from_an_empty_site_of_In_to_its_neighbours_Å": [2.445, 2.464, 2.483, 2.507, 2.531]}, "(0/-1)_above_the_valence_band_eV": [1.971, 2.072, 2.184, 2.164, 2.141], "(-1/-3)_between_different_centres_above_the_valence_band_eV": [2.383, 2.324, 2.251, 2.203, 2.148]}, "uniaxial_stress_along_[1 1 0]_unless_another_is_named": {"strain_%": [-1.0, 0.0, 1.0], "stress_GPa": [-1.81, 0.0, 1.74], "volume_change_per_unit_strain": 0.35, "band_gap_eV": [2.654, 2.637, 2.612], "rise_of_the_valence_top_beyond_its_mean_slope_meV": [5, 0, 3], "charge_0": {"direction": ["[1 0 1]", null, "[1 0 -1]"], "change_in_formation_energy_meV": [-74, 0, -29], "mean_distance_from_Ga_to_its_4_nearest_O_Å": [1.941, 1.943, 1.943], "mean_distance_from_an_empty_site_of_In_to_its_neighbours_Å": [2.234, 2.235, 2.237]}, "charge_-1": {"direction": ["[1 0 1]", null, "[1 1 0]"], "change_in_formation_energy_meV": [-119, 0, -8], "mean_distance_from_Ga_to_its_4_nearest_O_Å": [1.942, 1.943, 1.949], "mean_distance_from_an_empty_site_of_In_to_its_neighbours_Å": [2.294, 2.297, 2.305]}, "charge_-3": {"direction": ["[0 1 1]", null, "[0 1 -1]"], "change_in_formation_energy_meV": [-49, 0, -64], "mean_distance_from_Ga_to_its_4_nearest_O_Å": [2.006, 2.01, 2.013], "mean_distance_from_an_empty_site_of_In_to_its_neighbours_Å": [2.477, 2.483, 2.492]}, "(0/-1)_above_the_valence_band_eV": [2.139, 2.184, 2.205], "(-1/-3)_between_different_centres_above_the_valence_band_eV": [2.286, 2.251, 2.223]}}, "run_times": ["HSE06 relaxation and search for lower states of the perfect supercell, in the DFT code (160 atoms): 33 s on one H200.", "HSE06 relaxation and search for lower states, in the DFT code, 3 runs (159 atoms): 38 to 40 s each on one H100.", "HSE06 relaxations and searches for lower states under strain of the perfect supercell, in the DFT code (160 atoms): 53 s on one H100.", "HSE06 relaxations and searches for lower states under strain of the perfect supercell, in the DFT code, 8 runs (160 atoms): 51 to 116 s each on one H200.", "HSE06 relaxations and searches for lower states under strain, in the DFT code, 3 runs (159 atoms): 209 to 237 s each on one H100.", "DD-r²SCAN relaxation and search for lower states of the perfect supercell, in the DFT code (160 atoms): 50 s on one H100.", "DD-r²SCAN relaxation and search for lower states, in the DFT code, 3 runs (159 atoms): 45 to 52 s each on one H100.", "r²SCAN relaxation and search for lower states of the perfect supercell, in the DFT code (160 atoms): 91 s on 16 vCPUs (AMD EPYC).", "r²SCAN relaxation and search for lower states, in the DFT code, 3 runs (159 atoms): 94 to 1,045 s each on 16 vCPUs (AMD EPYC, AMD EPYC 9755, Intel Xeon)."]}